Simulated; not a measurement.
{"material": "Pm-3m FeNi₃(100) on P3₁21 GeO₂(10-11)", "family": "metals on semiconductors and insulators", "design": {"substrate": "GeO2 P3_121", "film": "FeNi3", "fit": 1}, "method": "One abrupt interface between two stoichiometric slabs in vacuum, at 0 K, with the film strained to the substrate. Indices are on the axes of each space group's standard setting. Each crystal was relaxed beforehand in r²SCAN+rVV10 in VASP. The learned potential PET-MAD ranked its faces and endings, and with D3 chose the arrangement, and but for magnetic metals and some other magnets set the film's thinning and inner displacements and each slab's far face, which DFT holds as they are. r²SCAN+rVV10 in our DFT code (PAW, 480 eV, dipole correction) relaxed up to 6 Å on each side of the interface, and the same atoms of each slab alone, for up to three pairs of endings. The values are those of the pair with the highest work of separation less the cost of its two cuts, which is the potential's less what the bare slabs gain in DFT. That pair's bare substrate is then looked up in a table, made once beforehand, of the slabs that this library's calculations relaxed for the same cut of that face. The lowest in the same cell and on the same k-mesh is taken, unless one on another mesh, or in a smaller cell that tiles this one, is clearly lower. Any with more paired anions is passed over. The table's slab is run as it stands, in this cell and on this k-mesh, and here it's 0.78 J/m² lower than the search's own. So the work of separation, the substrate's bare levels and the dipole are that slab's. The bare film is the search's own, and may not be its lowest. The field that carries the joined cell's band edges to the interface is still fitted with the search's own slab. Band edges are those of the unstrained bulk crystals in HSE06, plus any spin–orbit shift, lined up by the atoms' potentials in each slab's middle, and followed to the interface along any field there. The spin–orbit shifts of GeO₂ are from r²SCAN in VASP.", "check_against_measurements": {"summary": "The barriers were compared with published measurements on 249 pairs, whatever face was measured and with a pair's two barriers related by its measured gap, and were 0.45 eV off for electrons and 0.53 for holes (root mean square), with the largest misses on wide gaps. Their differences between two substrates under one metal beat predicting none, though for electrons only narrowly without the gaps of over 5 eV, but those between two metals on one substrate didn't: they were 0.44 eV off against 0.38, though 70% of those measured at 0.2 eV or more had the right sign. The works were compared with those of 62 pairs, mostly from liquid drops on ceramics or glass and then raised by 28% (the median by which the solid metals' calculated surface energies exceed their liquids' measured surface tensions), and were 0.76 J/m² too high on average, most of all on nitrides, SiC and diamond, and their differences were worse than predicting none (1.04 against 0.54 J/m²). The dipole is unchecked. Where two metals' barriers were calculated to differ by 0.65 eV or more, the measured difference was typically a third of that, so a ranking of metals is the calculation's, and may not hold in real contacts. The 25 electron barriers that were calculated at 0.6 eV or less, with 1.5 eV or more for holes, were 0.5 eV too low on average. About a fifth of the library was added after this comparison: most of its magnets, ordered alloys and semimetals, every crystal of over 24 atoms, and those with Pr, Nd or a noble gas. Eleven electron barriers with those metals, seven of them Cr's, were then 0.77 eV off, or 0.43 without Cr on BN, which was 2.2 eV too low. Three more were stopped unfinished.", "properties": {"electron barrier": {"bar": "missed, with an error in a change of substrate of 0.63 eV, against a bar of 0.40 and 1.31 for predicting no change", "least_change_taken_as_resolved": "0.65 eV"}, "hole barrier": {"bar": "missed, with an error in a change of substrate of 0.80 eV, against a bar of 0.40 and 1.71 for predicting no change", "least_change_taken_as_resolved": "0.8 eV"}}, "failed": {"a barrier's change between two metals on one substrate": "an error of 0.44 eV, against a bar of 0.40 and 0.38 for predicting no change", "work of separation": "an error in a change of 1.04 J/m², against a bar of 0.45 and 0.54 for predicting no change"}}, "known_limit": "Against measurements of liquid metals on crystals with a gap, this method's works of separation did worse than predicting no change. They are those of ideal, clean faces, and can be many times the measured ones, above all on diamond, SiC and nitrides.", "warnings": ["Nothing tests how far the two crystals would react in time, or whether this interface could be grown. Other faces, endings or oxygen contents can give very different values."], "caution": "Some of these results are doubtful; see the notes after them.", "substrate": {"formula": "GeO2", "space_group": "P3_121", "lattice_lengths_A": [4.927, 4.927, 5.651], "face": "(10-11)", "cells_in_the_ending": 1, "outer_planes_before_relaxing": "O, GeO at 0.9 Å, GeO₂ at 1.3 Å, GeO at 1.8 Å", "on_the_relaxed_bare_face": "each element's outermost atom lies at a depth of 0.0 Å for O and 1.1 Å for Ge", "hse06_gap_eV": 5.43, "r2scan_rvv10_gap_without_spin_orbit_coupling_eV": 4.14, "spin_orbit_coupling_included": true, "bare_ionisation_energy_eV": 9.53, "bare_electron_affinity_eV": 4.1}, "film": {"formula": "FeNi3", "space_group": "Pm-3m", "lattice_lengths_A": [3.505, 3.505, 3.505], "face": "(100)", "cells_in_the_ending": 1, "outer_planes_before_relaxing": "FeNi, Ni₂ at 1.8 Å", "on_the_relaxed_bare_face": "each element's outermost atom lies at a depth of 0.0 Å for Fe and 0.1 Å for Ni", "note": "The lattice lengths are the unstrained crystal's, and the bare levels the strained film's.", "bare_work_function_eV": 4.96}, "fit": "3 cells of FeNi₃(100) on 1 of GeO₂(10-11), with [011] along [1-210], in 34.9 Å² and 102 atoms; the film is strained by −0.6% and −4.8% in the plane and +2.9% along its normal", "values": {"electron_barrier_eV": 1.18, "hole_barrier_eV": 4.26, "work_of_separation_J_per_m2": 2.05, "shortest_distance_across_A": 1.95, "interface_dipole_eV": -0.32}, "standard_errors": {"electron_barrier_eV": 0.06, "hole_barrier_eV": 0.06, "interface_dipole_eV": 0.06}, "definitions": {"electron_barrier_eV": "The substrate's conduction edge less the Fermi level.", "hole_barrier_eV": "The Fermi level less the substrate's valence edge.", "work_of_separation_J_per_m2": "The energy to part the interface into two relaxed slabs, with the film still strained.", "shortest_distance_across_A": "The shortest distance between an atom of the substrate and one of the film.", "interface_dipole_eV": "How far joining raises the film's levels against the substrate's, from where a common vacuum level puts them.", "standard_errors": "Rough allowances for tied endings, a field in a slab, charge in r²SCAN's bands or a semimetal's gap on the k-mesh. They aren't statistical, and leave out the method's own error."}, "search": ["the learned potential PET-MAD, with D3's dispersion, relaxed 32 placings of 2 pairs of endings, and has a work of separation of 3.08 J/m² for this one, against its own bare slabs", "GeO₂ ends, before relaxing and in one cell of its face, in O, GeO at 0.9 Å, GeO₂ at 1.3 Å, GeO at 1.8 Å", "FeNi₃ ends, before relaxing and in one cell of its face, in FeNi, Ni₂ at 1.8 Å", "the potential has no spin, and was given Cr in place of Fe", "in the search, ferromagnetic FeNi₃ kept its bulk's structure throughout"], "other_endings": ["with FeNi₃ ending in Ni₂, FeNi at 1.8 Å, the search's own cells rank 0.12 J/m² behind in the same DFT, and that pair was taken no further"], "bonding": "shortest distance across 1.95 Å (Fe–O, the film's atom first); contacts within 1.17 times their covalent radii and 0.7 Å of both atoms' shortest: Fe–O 8.6 per nm² at 1.95–2.16 Å, Ni–O 2.9 per nm² at 2.00 Å, Ni–Ge 2.9 per nm² at 2.33 Å, Fe–Ge 2.9 per nm² at 2.65 Å", "structure": {"cell_A": [[4.927, 0.0, 0.0], [-2.464, 7.081, 0.0], [0.0, 0.0, 48.0]], "symbols": "O O Ge O Ge O Ge O O O O Ge O Ge O Ge O O O O Ge O Ge O Ge O O O O Ge O Ge O Ge O O O O Ge O Ge O Ge O O O O Ge O Ge O Ge O O Ni Ni Fe Ni Ni Ni Fe Ni Ni Ni Fe Ni Ni Ni Fe Ni Ni Ni Fe Ni Ni Ni Fe Ni Ni Ni Fe Ni Ni Ni Fe Ni Ni Ni Fe Ni Ni Ni Fe Ni Ni Ni Fe Ni Ni Ni Fe Ni", "substrate_atoms": 54, "positions_from_the_learned_potential_A": [[1.52, 1.93, 7.24], [-0.45, 4.03, 7.95], [1.49, 7.06, 9.34], [2.32, 5.78, 8.54], [0.6, 2.66, 8.39], [-0.18, 6.81, 9.09], [-1.0, 5.26, 8.99], [-0.54, 1.62, 9.4], [1.4, 3.35, 9.88], [-1.03, 4.8, 10.7], [1.8, 6.72, 11.29], [1.16, 2.75, 11.47], [2.0, 1.22, 11.77], [2.81, 5.28, 11.93], [-0.42, 2.46, 12.16], [3.62, 1.0, 12.36], [1.73, 4.05, 12.5], [-1.17, 5.78, 13.29], [3.76, 0.46, 14.0], [1.73, 2.19, 14.79], [-1.36, 5.3, 14.96], [-0.56, 3.77, 15.25], [2.73, 0.87, 15.35], [1.91, 5.05, 15.44], [1.1, 3.52, 15.73], [-0.74, 6.62, 15.91], [3.76, 1.27, 16.69], [1.3, 3.04, 17.41], [-0.74, 4.77, 18.19], [3.56, 0.79, 18.37], [1.91, 6.34, 18.66], [0.26, 3.44, 18.75], [1.91, 0.54, 18.85], [-1.36, 6.09, 19.14], [4.19, 2.12, 19.31], [1.3, 3.85, 20.1], [-1.17, 5.61, 20.81], [4.16, 0.21, 21.49], [1.08, 3.34, 21.75], [1.87, 1.8, 22.02], [2.68, 5.98, 22.13], [-0.58, 3.07, 22.23], [3.54, 1.54, 22.4], [1.71, 4.66, 22.71], [-1.37, 6.48, 23.57], [3.68, 0.93, 24.05], [1.82, 2.85, 24.96], [-1.34, 5.84, 25.19], [-0.38, 4.39, 25.14], [2.83, 1.53, 25.43], [2.05, 5.52, 26.02], [1.02, 3.93, 26.15], [1.83, 0.18, 26.11], [4.13, 1.71, 26.63], [0.62, 1.68, 40.76], [0.62, 4.04, 40.76], [-0.61, 2.86, 38.96], [1.85, 2.86, 38.96], [0.62, 1.68, 37.15], [0.62, 4.04, 37.15], [-0.61, 2.86, 35.35], [1.85, 2.86, 35.35], [0.62, 1.68, 33.54], [0.62, 4.04, 33.54], [-0.61, 2.86, 31.74], [1.85, 2.86, 31.74], [0.62, 1.68, 29.94], [0.62, 4.04, 29.94], [-0.61, 2.86, 28.13], [1.85, 2.86, 28.13], [0.62, 6.4, 40.76], [3.08, 1.68, 40.76], [1.85, 0.5, 38.96], [4.31, 0.5, 38.96], [0.62, 6.4, 37.15], [3.08, 1.68, 37.15], [1.85, 0.5, 35.35], [4.31, 0.5, 35.35], [0.62, 6.4, 33.54], [3.08, 1.68, 33.54], [1.85, 0.5, 31.74], [4.31, 0.5, 31.74], [0.62, 6.4, 29.94], [3.08, 1.68, 29.94], [1.85, 0.5, 28.13], [4.31, 0.5, 28.13], [3.08, 4.04, 40.76], [-1.84, 6.4, 40.76], [1.85, 5.22, 38.96], [-0.61, 5.22, 38.96], [3.08, 4.04, 37.15], [-1.84, 6.4, 37.15], [1.85, 5.22, 35.35], [-0.61, 5.22, 35.35], [3.08, 4.04, 33.54], [-1.84, 6.4, 33.54], [1.85, 5.22, 31.74], [-0.61, 5.22, 31.74], [3.08, 4.04, 29.94], [-1.84, 6.4, 29.94], [1.85, 5.22, 28.13], [-0.61, 5.22, 28.13]], "relaxed_positions_A": [[1.52, 1.93, 7.24], [-0.45, 4.03, 7.95], [1.49, 7.06, 9.34], [2.32, 5.78, 8.54], [0.6, 2.66, 8.39], [-0.18, 6.81, 9.09], [-1.0, 5.26, 8.99], [-0.54, 1.62, 9.4], [1.4, 3.35, 9.88], [-1.03, 4.8, 10.7], [1.8, 6.72, 11.29], [1.16, 2.75, 11.47], [2.0, 1.22, 11.77], [2.81, 5.28, 11.93], [-0.42, 2.46, 12.16], [3.62, 1.0, 12.36], [1.73, 4.05, 12.5], [-1.17, 5.78, 13.29], [3.76, 0.46, 14.0], [1.73, 2.19, 14.79], [-1.36, 5.3, 14.96], [-0.56, 3.77, 15.25], [2.73, 0.87, 15.35], [1.91, 5.05, 15.44], [1.1, 3.52, 15.73], [-0.74, 6.62, 15.91], [3.76, 1.27, 16.69], [1.3, 3.04, 17.41], [-0.74, 4.77, 18.19], [3.56, 0.79, 18.37], [1.91, 6.34, 18.66], [0.26, 3.44, 18.75], [1.91, 0.54, 18.85], [-1.36, 6.09, 19.14], [4.19, 2.12, 19.31], [1.3, 3.85, 20.1], [-1.17, 5.61, 20.81], [4.19, 0.2, 21.44], [1.07, 3.33, 21.76], [1.87, 1.79, 21.96], [2.68, 5.98, 22.13], [-0.59, 3.06, 22.2], [3.54, 1.51, 22.38], [1.68, 4.66, 22.7], [-1.26, 6.38, 23.52], [3.74, 0.86, 23.99], [1.88, 2.77, 24.85], [-1.27, 5.77, 25.15], [-0.31, 4.32, 25.21], [2.87, 1.44, 25.37], [2.1, 5.46, 25.92], [1.16, 3.82, 26.12], [1.83, 0.12, 26.03], [4.06, 1.66, 26.63], [0.59, 1.73, 40.83], [0.59, 4.09, 40.83], [-0.64, 2.91, 39.02], [1.83, 2.91, 39.02], [0.59, 1.73, 37.22], [0.59, 4.09, 37.22], [-0.64, 2.91, 35.41], [1.83, 2.91, 35.41], [0.59, 1.73, 33.61], [0.59, 4.09, 33.61], [-0.65, 2.91, 31.8], [1.83, 2.9, 31.83], [0.54, 1.74, 29.99], [0.6, 4.09, 30.1], [-0.83, 2.95, 28.09], [1.64, 3.0, 28.25], [0.59, 6.45, 40.83], [3.06, 1.73, 40.83], [1.83, 0.55, 39.02], [4.29, 0.55, 39.02], [0.59, 6.45, 37.22], [3.06, 1.73, 37.22], [1.83, 0.55, 35.41], [4.29, 0.55, 35.41], [0.59, 6.45, 33.61], [3.06, 1.73, 33.61], [1.83, 0.55, 31.79], [4.29, 0.56, 31.82], [0.65, 6.47, 30.03], [2.98, 1.74, 29.96], [1.74, 0.47, 28.08], [4.25, 0.54, 28.27], [3.06, 4.09, 40.83], [-1.87, 6.45, 40.83], [1.83, 5.27, 39.02], [-0.64, 5.27, 39.02], [3.06, 4.09, 37.22], [-1.87, 6.45, 37.22], [1.83, 5.27, 35.41], [-0.64, 5.27, 35.41], [3.06, 4.09, 33.61], [-1.87, 6.45, 33.61], [1.83, 5.27, 31.81], [-0.64, 5.28, 31.83], [3.05, 4.09, 30.02], [-1.84, 6.46, 30.0], [2.08, 5.35, 28.07], [-0.46, 5.23, 28.38]], "largest_force_eV_per_A": 0.053}, "notes_on_the_results": {"warnings": ["The slab of GeO₂ carries a field, by which its levels are put 0.39 eV higher at the interface than in its middle. The values are less sure for that.", "Alone, the slab of GeO₂ has states deep in its gap, as a face that isn't fully reconstructed does. Its bare levels, the dipole and the work may therefore be far from a real surface's, and so may the line-up where the crystals hardly bond.", "Alone, the slab of GeO₂ has rearranged, moving an atom of O by 2.0 Å. Its bare levels are that slab's, and the work is measured against it.", "The method joins the film to the table's slab again only where under 0.5 J/m² of work is left, so this joined cell is the search's own, and may not be the lowest. A lower one would have a higher work, and could have another line-up and dipole.", "The comparison with measurements had each search's own bare slabs and joined cell, so it doesn't test a work that is found this way."]}, "run_times": ["structure search with the learned potential PET-MAD and D3 (102 atoms): 372 s on 16 vCPUs (AMD EPYC).", "r²SCAN+rVV10 potentials and edges of a bulk crystal in our DFT code (9 atoms): 4 s on 16 vCPUs (AMD EPYC).", "HSE06 band edges of a bulk crystal in our DFT code (9 atoms): 9 s on 16 vCPUs (AMD EPYC).", "r²SCAN+rVV10 relaxation of a slab in our DFT code, 5 runs (48 to 102 atoms): 138 to 1,714 s each on 16 vCPUs (AMD EPYC, Intel Xeon).", "r²SCAN+rVV10 single point of a slab in our DFT code, 2 runs (102 atoms): 664 to 881 s each on 60 vCPUs (AMD EPYC, Intel Xeon).", "r²SCAN+rVV10 single point of a slab in our DFT code, 3 runs (48 to 54 atoms): 102 to 462 s each on 16 vCPUs (Intel Xeon).", "r²SCAN+rVV10 single point of the table's slab in our DFT code (54 atoms): 61 s on 16 vCPUs (Intel Xeon).", "HSE06 band edges of GeO₂, at listed points and over the zone, in our DFT code (9 atoms): 12 s on 16 vCPUs (Intel Xeon)."]}